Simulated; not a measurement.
{"material": "amorphous Si₇₀Y₃₀ oxynitride with 40% N", "family": "silicate, aluminate and oxynitride glasses", "design": {"Al": 0, "Mg": 0, "Sr": 0, "La": 0, "Y": 30, "Sc": 0, "Ta": 0, "Ti": 0, "nitrogen": 40}, "nominal_atomic_percent": {"Si": 27.54, "Y": 11.8, "O": 36.39, "N": 24.26}, "method": "One small cell of this glass, which a learned potential quenched from the melt. r²SCAN in the DFT code relaxed the atoms without spin, in a cell whose volume the potential had set, and HSE06 was run on the result. A gap lies between a cell's highest filled and lowest empty levels at Γ, so tail and defect states count. The formation energy is from the elements' crystals and O₂ and N₂ molecules, with no correction. The quench is many orders of magnitude faster than any real melt's, and the glass has no hydrogen or pores, so a deposited film may be denser or lighter. This composition may crystallise, unmix or lose nitrogen when it is really melted.", "check_against_measurements": "None of these values has been checked against measurements.", "atoms_in_the_cell": {"N": 19, "O": 29, "Si": 22, "Y": 9}, "shows_crystalline_order": false, "formation_energy_ev_per_atom": -2.39, "r2scan_gap_ev": 3.543, "hse06_gap_ev": 4.461, "relaxation": {"converged": true, "steps": 7, "energy_change_ev": -0.134, "largest_force_left_ev_per_angstrom": 0.052}, "structure_from_the_learned_potential": {"cubic_cell_side_angstrom": 10.046, "positions_angstrom": {"N": [[9.475, 8.72, 8.272], [2.326, 1.23, 0.264], [3.075, 0.409, 2.876], [0.793, 5.669, 2.007], [3.382, 5.71, 2.889], [0.2, 3.342, 6.1], [0.501, 0.49, 5.018], [7.821, 4.683, 5.531], [5.746, 1.223, 5.93], [8.173, 2.045, 4.589], [5.218, 4.349, 6.54], [8.206, 4.315, 2.687], [8.588, 6.792, 1.26], [6.837, 6.514, 7.22], [9.969, 5.852, 7.417], [2.405, 4.783, 7.033], [6.162, 7.616, 9.769], [9.784, 1.552, 9.474], [4.517, 8.238, 3.049]], "O": [[1.681, 7.915, 3.435], [4.389, 6.262, 8.365], [6.35, 4.872, 9.491], [4.239, 1.227, 8.088], [1.486, 4.277, 9.394], [6.969, 8.702, 2.068], [1.309, 0.52, 7.585], [8.837, 1.056, 7.007], [3.199, 0.255, 5.839], [5.984, 0.721, 3.293], [2.533, 3.259, 4.694], [4.88, 0.058, 0.983], [5.966, 6.181, 2.042], [1.492, 8.279, 6.451], [5.05, 8.94, 7.341], [6.054, 3.398, 3.736], [4.072, 3.685, 8.806], [1.795, 6.908, 8.93], [7.19, 2.414, 9.968], [9.13, 7.792, 5.705], [1.245, 5.599, 4.72], [4.162, 2.616, 1.783], [0.154, 9.788, 1.529], [8.382, 3.559, 7.983], [5.646, 6.306, 4.657], [2.609, 8.34, 1.068], [0.684, 2.466, 1.902], [9.158, 4.215, 0.327], [7.536, 9.483, 4.863]], "Si": [[1.622, 4.237, 5.558], [9.039, 4.494, 6.743], [6.885, 0.901, 4.712], [6.326, 5.497, 5.946], [4.026, 4.818, 7.603], [7.653, 3.674, 4.114], [4.579, 0.335, 6.778], [2.912, 8.788, 2.635], [0.046, 7.6, 6.998], [6.102, 6.273, 8.724], [5.558, 9.447, 2.391], [9.555, 1.765, 5.593], [1.625, 9.873, 6.074], [1.382, 5.475, 8.285], [9.777, 0.363, 8.183], [6.978, 7.276, 1.181], [1.8, 6.19, 3.289], [0.713, 1.188, 0.93], [8.679, 2.934, 9.52], [9.186, 5.22, 1.689], [3.56, 1.091, 1.402], [4.827, 6.533, 3.242]], "Y": [[4.003, 8.317, 9.336], [4.221, 2.139, 4.157], [0.453, 7.787, 0.442], [2.318, 2.39, 8.397], [6.0, 2.782, 8.025], [6.253, 3.868, 1.457], [7.33, 8.624, 6.937], [2.189, 3.932, 1.446], [9.432, 8.973, 3.778]]}}, "structure_relaxed_by_dft": {"cubic_cell_side_angstrom": 10.046, "positions_angstrom": {"N": [[9.481, 8.725, 8.278], [2.33, 1.31, 0.283], [3.083, 0.409, 2.865], [0.811, 5.659, 1.989], [3.404, 5.679, 2.905], [0.182, 3.351, 6.097], [0.503, 0.478, 5.044], [7.801, 4.656, 5.555], [5.749, 1.202, 5.902], [8.184, 2.032, 4.588], [5.2, 4.375, 6.551], [8.206, 4.314, 2.711], [8.591, 6.775, 1.259], [6.807, 6.532, 7.21], [9.943, 5.871, 7.427], [2.385, 4.836, 7.037], [6.174, 7.583, 9.768], [9.799, 1.558, 9.486], [4.522, 8.233, 3.012]], "O": [[1.702, 7.896, 3.418], [4.395, 6.261, 8.377], [6.346, 4.834, 9.455], [4.206, 1.284, 8.014], [1.437, 4.272, 9.365], [6.97, 8.703, 2.046], [1.309, 0.514, 7.58], [8.843, 1.051, 7.015], [3.205, 0.198, 5.824], [5.996, 0.721, 3.271], [2.565, 3.207, 4.84], [4.878, 0.064, 0.961], [5.981, 6.17, 2.031], [1.486, 8.25, 6.442], [5.054, 8.974, 7.379], [6.064, 3.385, 3.75], [4.032, 3.708, 8.804], [1.788, 6.913, 8.944], [7.206, 2.399, 9.962], [9.121, 7.789, 5.711], [1.236, 5.552, 4.673], [4.19, 2.607, 1.795], [0.17, 9.816, 1.556], [8.384, 3.568, 8.0], [5.672, 6.307, 4.635], [2.611, 8.368, 1.044], [0.663, 2.494, 1.928], [9.121, 4.233, 0.341], [7.548, 9.477, 4.842]], "Si": [[1.622, 4.246, 5.574], [9.024, 4.495, 6.757], [6.891, 0.894, 4.688], [6.318, 5.502, 5.934], [3.996, 4.841, 7.599], [7.655, 3.66, 4.126], [4.58, 0.335, 6.759], [2.916, 8.79, 2.618], [0.035, 7.603, 7.003], [6.101, 6.246, 8.72], [5.562, 9.453, 2.375], [9.553, 1.762, 5.607], [1.636, 9.847, 6.091], [1.359, 5.491, 8.288], [9.783, 0.373, 8.196], [6.988, 7.272, 1.187], [1.822, 6.17, 3.266], [0.715, 1.218, 0.959], [8.683, 2.946, 9.533], [9.201, 5.214, 1.711], [3.573, 1.097, 1.406], [4.84, 6.526, 3.224]], "Y": [[4.026, 8.278, 9.352], [4.213, 2.141, 4.156], [0.435, 7.812, 0.447], [2.287, 2.402, 8.373], [5.977, 2.823, 8.026], [6.302, 3.858, 1.474], [7.32, 8.62, 6.93], [2.198, 3.92, 1.386], [9.448, 8.983, 3.809]]}}, "run_times": ["a learned potential's quench at 7 K/ps in LAMMPS, 4 melts to a run, 4 runs (399 atoms): 4,583 to 5,298 s each on 4 vCPUs (AMD EPYC).", "a learned potential's quench of 6 small cells in LAMMPS (79 atoms): 257 s on 4 vCPUs (AMD EPYC).", "r²SCAN relaxation, 6 runs (79 to 81 atoms): 21 to 107 s each on 16 vCPUs (AMD EPYC).", "r²SCAN single point, 6 runs (79 to 81 atoms): 6 to 12 s each on 16 vCPUs (AMD EPYC, Intel Xeon).", "HSE06 single point, 6 runs (79 to 81 atoms): 11 to 25 s each on 16 vCPUs (AMD EPYC)."]}